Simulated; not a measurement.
{"material": "amorphous SiO₂ on Si₀.₂₅Ge₀.₇₅(001), slab 2 of 3", "what": "A dielectric film's permittivity, and the inverse capacitance of its ideal interface, calculated in r²SCAN+rVV10", "check_against_measurements": "Neither the interface capacitance nor the permittivity was checked against measurements on such a channel. On six capacitors the same method's interface capacitance failed its check, doing worse than guessing. So it is only this model interface's, and shouldn't be taken for a real device's.", "starting_cell": "A slab has 20 Å of the channel, at r²SCAN's lattice from VASP, under 16 Å of the insulator, in a cell of 63 Å² with vacuum on both sides. Hydrogen closes the channel's back, and one of its deep planes is held. An ordered cell stands in for Si₀.₂₅Ge₀.₇₅. The film is one small network of tetrahedra, which stands in for the glass but repeats with the cell. Its own bonds all join a cation to an anion, hydrogen closes its top, and the interface is abrupt, with no interlayer. By our own rule, the channel's 8 cut bonds go to the film's anions. 16 networks were annealed by switching bonds under a model of springs. The learned potential PET-MAD relaxed 12 of low energy, of which 12 kept their bonds. r²SCAN in our DFT code (PAW, 500 eV) relaxed the lowest 3 of those to 0.04 eV/Å. The runs that made it aren't among those below.", "relaxation": "r²SCAN+rVV10 in our DFT code relaxed that cell again, to 0.01 eV/Å, on r²SCAN's lattice, at which it leaves the channel in slight tension (about 0.6% in Ge), with no spin and with only its lowest 3 Å held. No atom moved more than 0.37 Å. It wasn't searched for unstable modes.", "warnings": ["The channel is only about 2 to 3 nm thick, so it is a quantum well and not a wafer's inversion layer. The inverse capacitance includes the carriers' depth in it, and so depends on its thickness, on their sign and density, and on whether the interface holds them. In many such cells they spread through the whole well.", "The k-mesh is too coarse to resolve the subbands away from Γ, or any other valleys, and there is no spin–orbit coupling. Neither effect was tested.", "So small a cell of a glass gives only rough values."], "definitions": "The permittivity is along the film's normal. For a film of thickness t, 1/C per area is t/(ε ε₀) plus this one interface's inverse capacitance, and a capacitor's other interface adds its own. t counts from an arbitrary plane between the two sides, at the height 27.24 Å in the structure below, and each Å by which that plane is moved into the film adds 11.29/ε m²/F. A negative value only means that the film acts thinner than t. The added oxide thickness is the same quantity in Å of SiO₂. The channel's quantum capacitance is left out, and is a further term in series, which can be far larger.", "with_relaxed_ions": {"method": "r²SCAN+rVV10, on 4×4 k-points with 0.026 eV of Fermi–Dirac smearing. A charged sheet over the film draws in 3×10¹² holes per cm², and the values come from a straight line through the potential's change in the film. The ions relax in its field, at 0 K, with the film free along its normal and in shear but clamped in its plane. Constant forces cancel those that the first relaxation left.", "program": "Our DFT code (PAW, 500 eV)", "known_error": "The inverse capacitance depends on the model by several m²/F. Two of CaF₂ on Si(111), with 20 and 30 Å of Si, differ by 3.2. Four of SiO₂ on Si(001), with different bonding, were nearly 5 apart in a trial, which missed our bar of 2.9. The permittivity's error is unknown here. In thicker, unstrained crystalline films on metals it was a median of 4% from measurements, but four of five above 30 were 18 to 110% too high.", "warnings": ["Some of these results are doubtful; see the notes after them."], "why_null": "The film is too thin or uneven for one permittivity, which varies by 4% in its middle. The inverse capacitance's own estimated error is 1.1 m²/F.", "errors_from_the_lines_bend_and_any_leak_alone": {"permittivity": 0.2, "inverse_capacitance_m2_per_F": 1.0}, "static_permittivity": null, "inverse_interface_capacitance_m2_per_F": null, "added_oxide_thickness_A": null, "notes_on_the_results": {"warnings": ["The gate stack's results may be inaccurate because the permittivity varies by 4.4% near the middle of the film. Use a thicker film of one material."]}}, "with_frozen_ions": {"method": "r²SCAN+rVV10, on 4×4 k-points with 0.026 eV of Fermi–Dirac smearing. A charged sheet over the film draws in 3×10¹² holes per cm², and the values come from a straight line through the potential's change in the film. The ions are frozen.", "program": "Our DFT code (PAW, 500 eV)", "known_error": "The inverse capacitance depends on the model by several m²/F. Two of CaF₂ on Si(111), with 20 and 30 Å of Si, differ by 3.2. Four of SiO₂ on Si(001), with different bonding, were nearly 5 apart in a trial, which missed our bar of 2.9. The permittivity's error is unknown here. In thicker, unstrained crystalline films on metals it was 5% too high on average.", "warnings": ["Some of these results are doubtful; see the notes after them."], "why_null": "The inverse capacitance's own estimated error is 1.1 m²/F.", "errors_from_the_lines_bend_and_any_leak_alone": {"permittivity": 0.05, "inverse_capacitance_m2_per_F": 1.0}, "electronic_permittivity": 2.09, "inverse_interface_capacitance_m2_per_F": null, "added_oxide_thickness_A": null, "notes_on_the_results": {"warnings": ["The gate stack's results may be inaccurate because the permittivity varies by 2.6% near the middle of the film. Use a thicker film of one material."]}}, "structure": {"about": "As relaxed above.", "cell_in_the_plane_A": [[7.94, 0.0], [0.0, 7.94]], "symbols": "Ge Ge Ge Ge Si Ge Ge Si Si Ge Ge Si Ge Ge Ge Ge Ge Ge Ge Ge Si Ge Ge Si Si Ge Ge Si Ge Ge Ge Ge Ge Ge Ge Ge Si Ge Ge Si Si Ge Ge Si Ge Ge Ge Ge Ge Ge Ge Ge Si Ge Ge Si Si Ge Ge Si H H H H H H H H Si Si Si Si Si Si Si Si Si Si Si Si Si Si Si Si Si Si Si Si O O O O O O O O O O O O O O O O O O O O O O O O O O O O O O O O O O O O O O O O O O H H H H", "positions_A": "0.34 4.03 26.96; 7.54 7.85 26.81; 4.30 0.07 26.76; 3.67 3.95 26.98; 7.94 5.91 25.47; 7.91 2.01 25.63; 3.91 5.93 25.57; 4.05 2.06 25.49; 1.97 5.98 24.15; 2.00 1.97 24.22; 5.93 5.88 24.16; 5.99 2.06 24.16; 1.98 3.98 22.81; 1.99 7.94 22.77; 5.96 7.96 22.84; 5.96 3.95 22.70; 0.03 4.01 21.33; 7.93 7.93 21.37; 3.99 0.03 21.37; 3.94 3.94 21.34; 0.03 5.97 19.96; 7.92 1.98 19.96; 3.95 5.96 19.98; 3.99 1.98 19.95; 1.97 5.97 18.59; 2.00 1.97 18.60; 5.98 5.96 18.61; 5.93 1.99 18.60; 1.99 3.99 17.22; 1.99 7.92 17.19; 5.95 0.02 17.21; 5.96 3.95 17.21; 7.94 4.00 15.78; 7.94 7.92 15.78; 3.97 0.03 15.77; 3.97 3.95 15.78; 0.02 5.96 14.39; 7.92 1.99 14.39; 3.95 5.96 14.38; 3.99 1.99 14.39; 1.96 5.96 13.02; 2.01 1.99 13.02; 5.98 5.95 13.02; 5.94 1.99 13.02; 1.98 3.99 11.63; 1.99 7.92 11.63; 5.96 0.02 11.63; 5.96 3.95 11.63; 0.00 3.99 10.21; 7.94 7.92 10.21; 3.97 0.02 10.21; 3.97 3.95 10.21; 0.02 5.96 8.82; 7.92 1.99 8.81; 3.95 5.96 8.81; 3.99 1.99 8.82; 1.96 5.96 7.47; 2.01 1.99 7.47; 5.98 5.96 7.47; 5.93 1.99 7.47; 1.98 4.83 6.56; 1.98 7.08 6.56; 1.99 0.79 6.50; 1.99 3.18 6.50; 5.96 4.76 6.50; 5.96 7.15 6.50; 5.95 0.86 6.56; 5.95 3.11 6.56; 5.30 2.85 33.99; 2.38 3.80 33.05; 1.01 5.38 35.27; 2.49 6.25 41.73; 5.51 5.99 41.76; 5.99 4.08 29.34; 0.64 4.34 38.24; 6.18 5.74 34.25; 7.93 6.88 39.96; 3.73 6.59 36.10; 4.62 1.53 36.70; 6.56 6.50 31.28; 1.81 6.38 31.42; 5.10 3.26 40.60; 2.32 3.06 41.89; 2.42 1.25 31.47; 3.61 4.11 38.06; 6.91 1.68 38.91; 5.60 1.57 31.25; 1.95 7.88 29.01; 2.00 3.92 27.59; 2.20 7.75 32.22; 1.65 1.16 30.04; 4.75 4.00 39.19; 2.16 4.18 38.78; 2.34 6.57 29.89; 1.81 2.49 32.30; 6.25 0.12 30.91; 3.99 1.46 31.16; 7.79 0.33 39.14; 3.18 0.36 28.08; 3.77 2.64 41.26; 6.68 6.80 40.99; 5.84 1.38 37.74; 5.93 5.44 30.23; 7.83 2.93 38.47; 7.32 4.17 28.41; 1.43 6.90 40.69; 6.15 2.07 40.29; 3.84 3.44 33.61; 0.59 7.55 28.22; 2.29 6.37 35.37; 5.97 2.05 32.75; 5.20 1.81 35.21; 2.50 5.07 32.05; 3.88 5.47 37.25; 2.15 4.68 41.94; 6.19 4.13 34.41; 5.74 4.39 41.57; 1.36 4.19 34.23; 0.20 6.23 31.39; 7.86 5.57 39.01; 3.78 0.15 36.69; 4.64 3.99 28.44; 0.67 4.69 36.68; 3.68 2.79 37.12; 4.03 6.40 41.20; 6.10 2.72 30.22; 5.91 6.19 32.73; 7.66 6.21 34.75; 4.99 6.41 35.10; 5.91 7.87 27.50; 2.27 2.55 43.28; 5.61 6.30 43.19; 2.35 6.94 43.02; 1.25 2.48 41.06"}, "run_times": ["r²SCAN+rVV10 relaxation of the stack in our DFT code (134 atoms): 819 s on 16 vCPUs (AMD EPYC).", "r²SCAN+rVV10 gating of the stack with frozen ions in our DFT code (134 atoms): 454 s on 32 vCPUs (AMD EPYC).", "r²SCAN+rVV10 gating of the stack with relaxed ions in our DFT code (134 atoms): 1,600 s on 60 vCPUs (AMD EPYC)."]}